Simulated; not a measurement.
{"title": "Diffusion of Li through θ-TaN, as an interstitial", "series": ["Guests in θ-TaN, between the sites", "Li in conducting nitrides, between the sites"], "method": "Plane-wave PAW DFT in our DFT code, in a neutral periodic cell of the ideal crystal, of fixed size, at 0 K, with no zero-point energy or spin–orbit coupling. The learned potentials PET-MAD-S 1.6 and PET-OMat-S 1.0 proposed starting structures, and give none of the values. r²SCAN relaxed them with quicker settings: a 2×2×2 k-mesh, a smearing of 0.2 eV, coarser grids, larger cores for a host's late metals, and plane waves that fade out around 390 eV. r²SCAN's energies are single points at those structures, on a 6×6×6 mesh (interpolated from a coarser one) with that cutoff at 510 eV and a search for lower electronic and magnetic states, and are extrapolated from a smearing of 0.1 eV to none. PBEsol, RPBE and optB86b-vdW gave single points on the coarse mesh, with spin only where r²SCAN has moments and with those structures stretched to each one's own lattice, and take r²SCAN's correction for the mesh. Tantalum has 13 valence electrons.", "search": "As the barrier was high, each potential led a search of its own. In the one that is kept, the potential found 4 forms and tried 20 paths between them. Over both, r²SCAN made 19 relaxations, screened the saddles that could matter by single points, and made 7 climbing-image elastic bands, from bent starts. No saddle's vibrations were calculated. The search lets the guest push out a host atom that stays near, but adds no other defect to the ideal crystal. This is diffusion through the perfect lattice, while in a real film grain boundaries are often much faster.", "definitions": "The migration barrier is the highest saddle of the lowest path found on which the guest can travel without end, over the defect's lowest form. The highest saddle over the guest's own element is the solution energy plus the barrier. The guest comes from body-centred cubic Li. A relaxation volume is by how much the defect would swell the crystal at a fixed shape (which the bulk modulus also assumes), and directions are on the conventional cell's three axes.", "known_errors": "Interstitials' barriers in compounds haven't been checked against measurements. In tests, a final mesh 1.6 times as dense moved 9 barriers by 0.01 eV on average (0.4% of their size, and 0.03 eV at most), and 21 vacancies' formation energies by 0.03 eV on average (1.4% of their size, and 0.13 eV at most). Cells of twice the size moved 14 barriers by 0.09 eV on average (3.0% of their size, and 0.39 eV at most), and 12 vacancies' formation energies by 0.07 eV on average (2.3% of their size, and 0.29 eV at most). VASP in our DFT code's place moved 7 barriers by 0.01 eV on average (0.3% of their size, and 0.02 eV at most), and 4 vacancies' formation energies by 0.01 eV on average (0.3% of their size, and 0.02 eV at most). The search can miss a lower path or form. Of 53 routes that a test searched again, twice as hard and with other potentials, 4 ended with a saddle or a resting form over 0.1 eV lower, and 2 with one that much higher, by up to 23% of the barrier. ", "host": {"name": "θ-TaN", "structure": "WC type", "space_group": "P-6m2 (187)", "r²SCAN lattice constants, Å": [2.936, 2.936, 2.885], "r²SCAN bulk modulus, GPa": 357, "supercell": "128 sites, at least 11.54 Å from their images", "formation energy, eV per atom": {"r²SCAN": -1.33, "PBEsol": -1.33, "RPBE": -0.94, "optB86b-vdW": -1.33}, "r²SCAN mean Bader charges, e": {"Ta": 1.66, "N": -1.66}, "r²SCAN chemical potentials, in eV from the pure elements'": {"Ta-rich": {"Ta": 0.0, "N": -2.65}, "N-rich": {"Ta": -2.65, "N": 0.0}}}, "values": {"migration barrier, eV": {"r²SCAN": 5.6, "PBEsol": 5.56, "RPBE": 5.3, "optB86b-vdW": 5.47}, "solution energy, eV": {"r²SCAN": 3.18, "PBEsol": 3.07, "RPBE": 3.21, "optB86b-vdW": 3.07}, "highest saddle over the guest's own element, eV": {"r²SCAN": 8.78, "PBEsol": 8.63, "RPBE": 8.51, "optB86b-vdW": 8.54}, "directions": "That barrier is for travel in all three dimensions.", "agreement": "r²SCAN, PBEsol, RPBE and optB86b-vdW put the migration barrier from 5.30 to 5.60 eV, a spread of 5% of r²SCAN's value."}, "rates": {"about": "Each is log₁₀ of a rate in s⁻¹, as ν exp(−E/kT) with that functional's energy. ν is 28 THz, the frequency in a sine-shaped well of the limiting hop's r²SCAN height, length and mass. That leaves out the entropy and the number of equivalent hops, which can add two or more decades, and an error of 0.1 eV is 0.75 decades at 400 °C.", "one interstitial's passages over the highest saddle": {"100 °C": {"r²SCAN": -62.2, "PBEsol": -61.6, "RPBE": -58.2, "optB86b-vdW": -60.4}, "400 °C": {"r²SCAN": -28.5, "PBEsol": -28.2, "RPBE": -26.3, "optB86b-vdW": -27.5}, "800 °C": {"r²SCAN": -12.9, "PBEsol": -12.7, "RPBE": -11.5, "optB86b-vdW": -12.2}}}, "the lowest form, in r²SCAN": {"form": "The guest lies off the sites, 1.69 Å from the nearest.", "guest's nearest atoms' distances, Å": {"N": [1.74, 1.74, 1.74]}, "guest's moment, μB": 0.0, "relaxation volume, Å³": 5.7, "atoms around the guest (x y z from it, Å)": "N 1.51 0.87 0.00; N -1.51 0.87 0.00; N 0.00 -1.74 0.00; Ta 0.00 1.75 1.48; Ta 1.51 -0.87 1.48; Ta -1.52 -0.87 1.48; Ta 1.51 -0.87 -1.48; Ta 0.00 1.75 -1.48; Ta -1.52 -0.88 -1.48; N 1.47 0.85 2.89; N -1.47 0.85 2.89; N 0.00 -1.70 2.89; N 1.47 0.85 -2.89; N -1.47 0.85 -2.89; N 0.00 -1.70 -2.89; N 0.00 3.40 0.00; N 2.94 -1.70 0.00; N -2.94 -1.70 0.00"}, "the highest saddle, in r²SCAN": {"on a hop in which": "the guest moves 2.21 Å", "guest's nearest atoms' distances, Å": {"N": [1.6, 1.9], "Ta": [1.88, 1.88]}, "guest's Bader charge, e": 0.74, "guest's Bader volume, Å³": 2.0, "guest's moment, μB": 0.0, "relaxation volume, Å³": 10.4, "atoms around the guest (x y z from it, Å)": "N -0.75 0.43 1.34; Ta -0.68 -1.70 -0.41; Ta 1.13 1.45 -0.41; N -0.56 0.33 -1.78; Ta -2.05 1.19 -0.32; N 0.84 -2.22 1.08; N 2.35 0.38 1.08; Ta 2.33 -1.34 -0.37; Ta -0.62 -1.35 2.54; Ta 0.86 1.21 2.54; N 2.39 0.37 -1.82; N 0.88 -2.25 -1.82; N -2.09 -2.24 1.11; N 0.90 2.93 1.11"}, "path": {"about": "Energies here are r²SCAN's with the quicker settings, over form A, which is the lowest with the final ones. These hops can be repeated without end, and each round advances the guest by 2.94 Å along [1 0 0] on average.", "forms": {"A": {"energy, eV": 0.0, "form": "The guest lies off the sites, 1.69 Å from the nearest."}, "B": {"energy, eV": 5.2, "form": "The guest lies off the sites, 1.44 Å from the nearest."}}, "hops": [{"from": "A", "to": "B", "in which": "the guest moves 2.21 Å", "top, eV": 5.6}, {"from": "B", "to": "A", "in which": "the guest moves 2.21 Å", "top, eV": 5.6}]}, "run_times": ["r²SCAN relaxation of the perfect supercell, in our DFT code (128 atoms): 56 s on 16 vCPUs (AMD EPYC).", "r²SCAN single points at the full cutoff, on the fine mesh with a search for lower electronic states, and on the coarse mesh, in our DFT code, 3 runs (128 to 129 atoms): 532 to 1,161 s each on 16 vCPUs (AMD EPYC, Intel Xeon).", "single points in PBEsol, RPBE, optB86b-vdW, in our DFT code, 2 runs (128 to 129 atoms): 117 to 1,239 s each on 8 vCPUs (AMD EPYC, Intel Xeon).", "relaxations of a reference crystal or molecule in each functional, in our DFT code, 8 runs (1 to 2 atoms): 4 to 23 s each on 8 vCPUs (AMD EPYC).", "a search for forms and paths with the learned potential PET-OMat-S 1.0, which only proposes structures (129 atoms): 513 s on 8 vCPUs (Intel Xeon).", "a stretch of the search for the lowest path, which is many r²SCAN relaxations and elastic bands, in our DFT code, 4 runs (129 atoms): 2 to 3,347 s each on 16 vCPUs (AMD EPYC, AMD EPYC 9755, Intel Xeon).", "a search for forms and paths with the learned potential PET-MAD-S 1.6, which only proposes structures (129 atoms): 1,001 s on 8 vCPUs (AMD EPYC)."]}